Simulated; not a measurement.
{"formula": "MgCu2P4", "space_group": "Fddd", "property": "effective masses", "method": {"name": "r²SCAN without spin–orbit coupling or phonons, as the bare bands' conductivity masses, averaged over each edge's carriers at 300 K", "program": "The DFT code and BoltzTraP2 26.3.1"}, "notes": ["A carrier's mass is the harmonic mean over directions.", "The distance to the next band is the least at one k-point, among the states within 0.1 eV of the edge.", "Coordinates of k are in the reciprocal axes of the conventional cell."], "caution": "Some of these results are doubtful; see the notes after them.", "structure": {"origin_choice": 2, "cell": {"a": 4.511, "b": 10.222, "c": 20.12}, "sites": [["Mg", "8a", 0.125, 0.125, 0.125], ["Cu", "16g", 0.125, 0.125, 0.4972], ["P", "32h", 0.0159, 0.2876, 0.5761]], "relaxed_in": "r²SCAN", "starting_structure": "a guess, made by putting other elements into another crystal's structure, and relaxing or resizing it with learned potentials"}, "values": {"electron_mass_mₑ": 0.2, "electron_masses_by_direction_mₑ": {"along b": 0.15, "along c": 0.21, "along a": 0.31}, "electron_density_of_states_mass_mₑ": 0.32, "effective_density_of_conduction_states_at_300_K_per_cm3": 4.4e+18, "conduction_bottom_at": "near k = (0.01, 0.85, 0)", "distance_to_the_next_conduction_band_eV": 0.24, "hole_mass_mₑ": 0.53, "hole_masses_by_direction_mₑ": {"along b": 0.42, "along c": 0.56, "along a": 0.69}, "hole_density_of_states_mass_mₑ": 0.82, "effective_density_of_valence_states_at_300_K_per_cm3": 1.9e+19, "valence_top_at": "near k = (0.48, 0, 0)", "distance_to_the_next_valence_band_eV": 0.63}, "ground_state": {"method": "r²SCAN", "program": "dft", "energy_above_hull_meV_per_atom": 70, "magnetic_order": "none"}, "notes_on_the_results": {"notes": ["The gap of these bands, 0.24 eV, is well under HSE06's with spin–orbit coupling, 0.67, so a light band's mass is probably too light.", "The remaining notes are on the crystal's structure and ground state.", "In r²SCAN, a gap as narrow as this crystal's is often half the real one, or less."], "on_the_method": {"known_error": "These bands' gap is far from HSE06's, which our tests don't cover, and a light band's mass can then be off by a factor of two or more."}}, "run_times": {"this_property": ["r²SCAN single point with band energies, 6 runs (14 atoms, 120 k-points): from 19 s (bands at 58 k-points) to 48 s (bands at 320 k-points) on 16 vCPUs (Intel Xeon), summing to 2.5 min.", "r²SCAN single point with band energies (14 atoms, 120 k-points, bands at 2 k-points): 12 s on 4 vCPUs (Intel Xeon).", "BoltzTraP2, band interpolation and Boltzmann transport (14 atoms, 4 bands, 781 irreducible k-points): 33 s on 4 vCPUs (AMD EPYC).", "Together these used 43 vCPU-minutes."]}}